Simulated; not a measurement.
{"material": "Fm-3m MgO(100) on Pnma Ca₂Si(100)", "family": "junctions of semiconductors and insulators", "design": {"substrate": "Ca2Si", "film": "MgO", "fit": 1}, "method": "One abrupt interface between two stoichiometric slabs in vacuum, at 0 K, with the film strained to the substrate. Indices are on the axes of each space group's standard setting. Each crystal was relaxed beforehand in r²SCAN+rVV10 in VASP. The learned potential PET-MAD ranked its faces and endings, and with D3 chose the arrangement, and but for magnetic metals and some other magnets set the film's thinning and inner displacements and each slab's far face, which DFT holds as they are. r²SCAN+rVV10 in our DFT code (PAW, 480 eV, dipole correction) relaxed up to 6 Å on each side of the interface, and the same atoms of each slab alone, for up to three pairs of endings. The values are those of the pair with the highest work of separation less the cost of its two cuts, which is the potential's less what the bare slabs gain in DFT. Band edges are those of the unstrained bulk crystals in HSE06, plus any spin–orbit shift from r²SCAN in VASP, lined up by the atoms' potentials in each slab's middle, and followed to the interface along any field there.", "check_against_measurements": {"summary": "The valence offsets were compared with published measurements on 103 pairs, whatever face was measured, and the conduction offsets on 40, many of them derived from measured gaps. They were 0.91 and 0.93 eV off (root mean square). Half of the valence offsets were within 0.38 eV, but 19 missed by over 1 eV, and the worst by 3.9 eV. Sorted afterwards, those with a face that is said to be made neutral by a partly filled plane, or with a warning of a field, did no better than predicting no change, and those with a gap of over 6 eV were about 1.2 eV off. The work and the dipole are unchecked. About a fifth of the library was added after this comparison: most of its magnets, ordered alloys and semimetals, every crystal of over 24 atoms, and those with Pr, Nd or a noble gas.", "properties": {"valence offset": {"bar": "missed, with a mean error in a change of 0.92 eV, against a bar of 0.35 and 1.76 for predicting no change", "least_change_taken_as_resolved": "0.95 eV"}, "conduction offset": {"bar": "missed, with a mean error in a change of 0.70 eV, against a bar of 0.35 and 1.42 for predicting no change", "least_change_taken_as_resolved": "0.95 eV"}}}, "known_limit": "Our DFT code often warns that a k-mesh, which is shifted off Γ, lacks the crystal's symmetry. For 107 bulk crystals with that warning, the HSE06 gaps were within 0.1 eV of VASP's. Its effect on the slabs is untested.", "warnings": ["Nothing tests how far the two crystals would react in time, or whether this interface could be grown. Other faces, endings or oxygen contents can give very different values."], "caution": "Some of these results are doubtful; see the notes after them.", "substrate": {"formula": "Ca2Si", "space_group": "Pnma", "lattice_lengths_A": [7.59, 4.809, 8.998], "face": "(100)", "cells_in_the_ending": 1, "outer_planes_before_relaxing": "Ca, Ca at 1.0 Å, Si₂ at 1.8 Å, Ca at 2.5 Å (the cut goes through a plane of Ca₂, and leaves it partly filled, with Ca)", "on_the_relaxed_bare_face": "each element's outermost atom lies at a depth of 0.0 Å for Ca and 1.1 Å for Si", "hse06_gap_eV": 0.68, "r2scan_rvv10_gap_without_spin_orbit_coupling_eV": 0.5, "spin_orbit_coupling_included": false, "bare_ionisation_energy_eV": 2.46, "bare_electron_affinity_eV": 1.78}, "film": {"formula": "MgO", "space_group": "Fm-3m", "lattice_lengths_A": [4.185, 4.185, 4.185], "face": "(100)", "cells_in_the_ending": 1, "outer_planes_before_relaxing": "MgO, MgO at 2.1 Å", "on_the_relaxed_bare_face": "each element's outermost atom lies at a depth of 0.0 Å for O and 0.0 Å for Mg", "note": "The lattice lengths are the unstrained crystal's, and the bare levels the strained film's.", "hse06_gap_eV": 6.69, "r2scan_rvv10_gap_without_spin_orbit_coupling_eV": 5.78, "spin_orbit_coupling_included": false, "bare_ionisation_energy_eV": 6.28, "bare_electron_affinity_eV": -0.41}, "fit": "10 cells of MgO(100) on 2 of Ca₂Si(100), with [021] along [001], in 86.5 Å² and 252 atoms; the film is strained by +2.8% and −3.8% in the plane and +0.5% along its normal", "values": {"valence_offset_eV": -4.34, "conduction_offset_eV": 1.68, "work_of_separation_J_per_m2": 0.51, "shortest_distance_across_A": 2.37, "interface_dipole_eV": -0.51, "alignment": "straddling (type I), with the lower conduction edge in Ca₂Si and the higher valence edge in Ca₂Si"}, "standard_errors": {}, "definitions": {"valence_offset_eV": "The film's valence edge less the substrate's.", "conduction_offset_eV": "The film's conduction edge less the substrate's.", "work_of_separation_J_per_m2": "The energy to part the interface into two relaxed slabs, with the film still strained.", "shortest_distance_across_A": "The shortest distance between an atom of the substrate and one of the film.", "interface_dipole_eV": "How far joining raises the film's levels against the substrate's, from where a common vacuum level puts them."}, "search": ["the learned potential PET-MAD, with D3's dispersion, relaxed 32 placings, and has a work of separation of 0.55 J/m² for this one", "Ca₂Si ends, before relaxing and in one cell of its face, in Ca, Ca at 1.0 Å, Si₂ at 1.8 Å, Ca at 2.5 Å (the cut goes through a plane of Ca₂, and leaves it partly filled, with Ca)", "MgO ends, before relaxing and in one cell of its face, in MgO, MgO at 2.1 Å"], "other_endings": [], "bonding": "shortest distance across 2.37 Å (O–Ca, the film's atom first); contacts within 1.17 times their covalent radii and 0.7 Å of both atoms' shortest: O–Ca 5.8 per nm² at 2.37–2.65 Å, Mg–Ca 8.1 per nm² at 2.83–3.24 Å", "structure": {"cell_A": [[0.0, 8.998, 0.0], [-9.618, 0.0, 0.0], [0.0, 0.0, 56.0]], "symbols": "Ca Ca Si Si Ca Ca Ca Ca Si Si Ca Ca Ca Ca Si Si Ca Ca Ca Ca Si Si Ca Ca Ca Ca Si Si Ca Ca Ca Ca Si Si Ca Ca Ca Ca Si Si Ca Ca Ca Ca Si Si Ca Ca Ca Ca Si Si Ca Ca Ca Ca Si Si Ca Ca Ca Ca Si Si Ca Ca Ca Ca Si Si Ca Ca Mg O Mg O Mg O Mg O Mg O Mg O Mg O Mg O Mg O Mg O Mg O Mg O Mg O Mg O Mg O Mg O Mg O Mg O Mg O Mg O Mg O Mg O Mg O Mg O Mg O Mg O Mg O Mg O Mg O Mg O Mg O Mg O Mg O Mg O Mg O Mg O Mg O Mg O Mg O Mg O Mg O Mg O Mg O Mg O Mg O Mg O Mg O Mg O Mg O Mg O Mg O Mg O Mg O Mg O Mg O Mg O Mg O Mg O Mg O Mg O Mg O Mg O Mg O Mg O Mg O Mg O Mg O Mg O Mg O Mg O Mg O Mg O Mg O Mg O Mg O Mg O Mg O Mg O Mg O Mg O Mg O Mg O Mg O Mg O Mg O Mg O Mg O Mg O Mg O Mg O", "substrate_atoms": 72, "positions_from_the_learned_potential_A": [[-3.61, 7.29, 7.62], [-3.61, 3.65, 8.09], [-1.2, 5.55, 8.73], [-3.61, 0.95, 9.15], [-1.2, 8.47, 9.79], [-1.2, 2.9, 10.67], [-3.6, 6.11, 11.03], [-3.61, 0.68, 12.11], [-1.2, 8.06, 12.77], [-3.61, 3.56, 12.82], [-1.2, 5.18, 13.52], [-1.2, 1.61, 14.55], [-3.61, 7.39, 14.84], [-3.61, 3.82, 15.87], [-1.2, 5.44, 16.57], [-3.61, 0.94, 16.61], [-1.2, 8.32, 17.32], [-1.2, 2.89, 18.34], [-3.61, 6.11, 18.63], [-3.61, 0.68, 19.66], [-1.2, 8.06, 20.36], [-3.61, 3.56, 20.41], [-1.2, 5.18, 21.11], [-1.2, 1.61, 22.14], [-3.61, 7.39, 22.43], [-3.61, 3.82, 23.46], [-1.2, 5.44, 24.16], [-3.62, 0.93, 24.09], [-1.21, 8.33, 24.89], [-1.14, 2.92, 25.88], [-3.56, 6.07, 26.4], [-3.61, 0.59, 27.04], [-1.26, 8.08, 27.92], [-3.6, 3.53, 28.11], [-0.91, 5.31, 28.87], [-1.46, 1.77, 29.14], [-8.42, 7.29, 7.62], [-8.42, 3.65, 8.09], [-6.01, 5.55, 8.73], [-8.42, 0.95, 9.15], [-6.01, 8.47, 9.79], [-6.01, 2.9, 10.67], [-8.41, 6.11, 11.03], [-8.42, 0.68, 12.11], [-6.01, 8.06, 12.77], [-8.42, 3.56, 12.82], [-6.01, 5.18, 13.52], [-6.01, 1.61, 14.55], [-8.42, 7.39, 14.84], [-8.42, 3.82, 15.87], [-6.01, 5.44, 16.57], [-8.42, 0.94, 16.61], [-6.01, 8.32, 17.32], [-6.01, 2.89, 18.34], [-8.42, 6.11, 18.63], [-8.42, 0.68, 19.66], [-6.01, 8.06, 20.36], [-8.42, 3.56, 20.41], [-6.01, 5.18, 21.11], [-6.01, 1.61, 22.14], [-8.42, 7.39, 22.43], [-8.42, 3.82, 23.46], [-6.01, 5.44, 24.16], [-8.42, 0.94, 24.21], [-6.01, 8.31, 24.92], [-6.05, 2.91, 25.88], [-8.46, 6.1, 26.14], [-8.42, 0.52, 27.29], [-5.95, 8.18, 27.94], [-8.37, 3.5, 28.09], [-6.29, 5.5, 28.77], [-5.81, 1.98, 29.21], [-5.94, 7.82, 48.37], [-4.02, 6.93, 48.38], [-4.02, 6.92, 46.27], [-5.94, 7.82, 46.26], [-2.1, 6.03, 44.18], [-4.02, 6.93, 44.16], [-4.02, 6.93, 42.07], [-3.05, 8.72, 42.07], [-5.94, 7.83, 39.97], [-4.02, 6.93, 39.97], [-4.02, 6.93, 37.87], [-4.98, 5.13, 37.87], [-5.94, 7.82, 35.76], [-4.02, 6.92, 35.76], [-4.07, 6.96, 33.64], [-5.95, 7.82, 33.67], [-5.93, 7.87, 31.12], [-4.02, 6.93, 31.54], [-3.06, 8.72, 48.37], [-1.13, 7.83, 48.38], [-1.13, 7.82, 46.27], [-3.06, 8.72, 46.26], [-8.83, 6.93, 44.18], [-1.13, 7.82, 44.16], [-1.13, 7.83, 42.07], [-0.17, 0.63, 42.07], [-3.05, 8.72, 39.97], [-1.13, 7.83, 39.97], [-1.13, 7.83, 37.87], [-2.09, 6.03, 37.87], [-3.07, 8.73, 35.77], [-1.13, 7.83, 35.77], [-1.14, 7.83, 33.69], [-3.07, 8.74, 33.64], [-3.05, 8.7, 31.43], [-1.14, 7.82, 31.66], [-0.17, 0.63, 48.37], [-7.87, 8.72, 48.38], [-7.87, 8.72, 46.27], [-0.17, 0.63, 46.26], [-5.94, 7.83, 44.18], [-7.87, 8.72, 44.16], [-7.86, 8.72, 42.07], [-6.9, 1.53, 42.07], [-0.17, 0.63, 39.97], [-7.86, 8.72, 39.97], [-7.86, 8.72, 37.87], [-8.83, 6.93, 37.87], [-0.17, 0.62, 35.78], [-7.87, 8.72, 35.77], [-7.83, 8.68, 33.68], [-0.18, 0.63, 33.71], [-0.13, 0.57, 31.66], [-7.87, 8.72, 31.6], [-4.98, 5.13, 48.37], [-3.06, 4.23, 48.38], [-3.06, 4.22, 46.27], [-4.98, 5.13, 46.26], [-1.13, 3.33, 44.18], [-3.06, 4.23, 44.16], [-3.05, 4.23, 42.07], [-2.09, 6.03, 42.07], [-4.98, 5.13, 39.97], [-3.05, 4.23, 39.97], [-3.05, 4.23, 37.87], [-4.02, 2.43, 37.87], [-4.99, 5.13, 35.77], [-3.07, 4.23, 35.78], [-3.07, 4.24, 33.72], [-5.01, 5.12, 33.64], [-4.92, 5.11, 31.57], [-3.01, 4.25, 31.69], [-2.1, 6.03, 48.37], [-0.17, 5.13, 48.38], [-0.17, 5.12, 46.27], [-2.1, 6.02, 46.26], [-7.87, 4.23, 44.18], [-0.17, 5.13, 44.16], [-0.17, 5.13, 42.07], [-8.83, 6.93, 42.07], [-2.09, 6.03, 39.97], [-0.17, 5.13, 39.97], [-0.17, 5.13, 37.87], [-1.13, 3.33, 37.87], [-2.1, 6.03, 35.78], [-0.16, 5.13, 35.77], [-0.14, 5.14, 33.7], [-2.08, 6.03, 33.71], [-2.15, 6.08, 31.67], [-0.25, 5.16, 31.34], [-8.83, 6.92, 48.37], [-6.91, 6.03, 48.38], [-6.9, 6.02, 46.27], [-8.83, 6.92, 46.26], [-4.98, 5.13, 44.18], [-6.9, 6.03, 44.16], [-6.9, 6.03, 42.07], [-5.94, 7.83, 42.07], [-8.83, 6.93, 39.97], [-6.9, 6.03, 39.97], [-6.9, 6.03, 37.87], [-7.86, 4.23, 37.87], [-8.81, 6.92, 35.77], [-6.9, 6.02, 35.77], [-6.9, 6.03, 33.6], [-8.8, 6.9, 33.63], [-8.84, 6.95, 31.49], [-6.87, 5.97, 31.24], [-4.02, 2.43, 48.37], [-2.1, 1.53, 48.38], [-2.1, 1.52, 46.27], [-4.02, 2.43, 46.26], [-0.17, 0.63, 44.18], [-2.09, 1.53, 44.16], [-2.09, 1.53, 42.07], [-1.13, 3.33, 42.07], [-4.02, 2.43, 39.97], [-2.09, 1.53, 39.97], [-2.09, 1.53, 37.87], [-3.05, 8.72, 37.87], [-4.03, 2.42, 35.77], [-2.1, 1.53, 35.77], [-2.1, 1.52, 33.69], [-4.01, 2.42, 33.65], [-3.94, 2.47, 31.52], [-2.03, 1.55, 31.43], [-1.13, 3.33, 48.37], [-8.83, 2.43, 48.38], [-8.83, 2.42, 46.27], [-1.13, 3.33, 46.26], [-6.91, 1.53, 44.18], [-8.83, 2.43, 44.16], [-8.83, 2.43, 42.07], [-7.86, 4.23, 42.07], [-1.13, 3.33, 39.97], [-8.83, 2.43, 39.97], [-8.83, 2.43, 37.87], [-0.17, 0.63, 37.87], [-1.13, 3.33, 35.79], [-8.82, 2.43, 35.78], [-8.83, 2.44, 33.7], [-1.12, 3.34, 33.7], [-1.12, 3.37, 31.7], [-8.87, 2.4, 31.64], [-7.87, 4.23, 48.37], [-5.94, 3.33, 48.38], [-5.94, 3.32, 46.27], [-7.87, 4.23, 46.26], [-4.02, 2.43, 44.18], [-5.94, 3.33, 44.16], [-5.94, 3.33, 42.07], [-4.98, 5.13, 42.07], [-7.86, 4.23, 39.97], [-5.94, 3.33, 39.97], [-5.94, 3.33, 37.87], [-6.9, 1.53, 37.87], [-7.85, 4.23, 35.77], [-5.94, 3.33, 35.76], [-5.96, 3.34, 33.65], [-7.87, 4.24, 33.64], [-7.93, 4.16, 31.22], [-5.96, 3.26, 31.42], [-6.91, 1.53, 48.37], [-4.98, 0.63, 48.38], [-4.98, 0.63, 46.27], [-6.91, 1.53, 46.26], [-3.06, 8.73, 44.18], [-4.98, 0.63, 44.16], [-4.98, 0.63, 42.07], [-4.02, 2.43, 42.07], [-6.9, 1.53, 39.97], [-4.98, 0.63, 39.97], [-4.98, 0.63, 37.87], [-5.94, 7.83, 37.87], [-6.89, 1.52, 35.78], [-4.98, 0.63, 35.77], [-4.97, 0.61, 33.62], [-6.9, 1.53, 33.71], [-7.0, 1.5, 31.74], [-4.99, 0.7, 31.44]], "relaxed_positions_A": [[-3.61, 7.29, 7.62], [-3.61, 3.65, 8.09], [-1.2, 5.55, 8.73], [-3.61, 0.95, 9.15], [-1.2, 8.47, 9.79], [-1.2, 2.9, 10.67], [-3.6, 6.11, 11.03], [-3.61, 0.68, 12.11], [-1.2, 8.06, 12.77], [-3.61, 3.56, 12.82], [-1.2, 5.18, 13.52], [-1.2, 1.61, 14.55], [-3.61, 7.39, 14.84], [-3.61, 3.82, 15.87], [-1.2, 5.44, 16.57], [-3.61, 0.94, 16.61], [-1.2, 8.32, 17.32], [-1.2, 2.89, 18.34], [-3.61, 6.11, 18.63], [-3.61, 0.68, 19.66], [-1.2, 8.06, 20.36], [-3.61, 3.56, 20.41], [-1.2, 5.18, 21.11], [-1.2, 1.61, 22.14], [-3.61, 7.39, 22.43], [-3.61, 3.82, 23.46], [-1.2, 5.44, 24.16], [-3.61, 0.95, 24.12], [-1.21, 8.33, 24.87], [-1.15, 2.92, 25.88], [-3.56, 6.08, 26.43], [-3.6, 0.58, 27.08], [-1.23, 8.06, 27.87], [-3.58, 3.52, 28.13], [-0.93, 5.3, 28.91], [-1.4, 1.76, 29.18], [-8.42, 7.29, 7.62], [-8.42, 3.65, 8.09], [-6.01, 5.55, 8.73], [-8.42, 0.95, 9.15], [-6.01, 8.47, 9.79], [-6.01, 2.9, 10.67], [-8.41, 6.11, 11.03], [-8.42, 0.68, 12.11], [-6.01, 8.06, 12.77], [-8.42, 3.56, 12.82], [-6.01, 5.18, 13.52], [-6.01, 1.61, 14.55], [-8.42, 7.39, 14.84], [-8.42, 3.82, 15.87], [-6.01, 5.44, 16.57], [-8.42, 0.94, 16.61], [-6.01, 8.32, 17.32], [-6.01, 2.89, 18.34], [-8.42, 6.11, 18.63], [-8.42, 0.68, 19.66], [-6.01, 8.06, 20.36], [-8.42, 3.56, 20.41], [-6.01, 5.18, 21.11], [-6.01, 1.61, 22.14], [-8.42, 7.39, 22.43], [-8.42, 3.82, 23.46], [-6.01, 5.44, 24.16], [-8.41, 0.95, 24.22], [-6.0, 8.3, 24.92], [-6.04, 2.91, 25.88], [-8.45, 6.1, 26.19], [-8.4, 0.53, 27.3], [-5.95, 8.14, 27.92], [-8.36, 3.48, 28.13], [-6.26, 5.46, 28.84], [-5.78, 1.94, 29.25], [-5.95, 7.82, 48.41], [-4.03, 6.92, 48.43], [-4.03, 6.92, 46.32], [-5.95, 7.82, 46.3], [-2.11, 6.02, 44.22], [-4.03, 6.92, 44.2], [-4.03, 6.92, 42.12], [-3.06, 8.72, 42.12], [-5.95, 7.82, 40.01], [-4.03, 6.92, 40.01], [-4.03, 6.92, 37.91], [-4.99, 5.12, 37.91], [-5.95, 7.82, 35.79], [-4.03, 6.92, 35.8], [-4.07, 6.95, 33.67], [-5.95, 7.82, 33.7], [-5.94, 7.86, 31.16], [-4.03, 6.93, 31.59], [-3.07, 8.72, 48.41], [-1.14, 7.82, 48.43], [-1.14, 7.82, 46.32], [-3.07, 8.72, 46.3], [-8.84, 6.92, 44.22], [-1.14, 7.82, 44.2], [-1.14, 7.82, 42.12], [-0.18, 0.62, 42.12], [-3.06, 8.72, 40.01], [-1.14, 7.82, 40.01], [-1.14, 7.82, 37.91], [-2.1, 6.02, 37.91], [-3.08, 8.72, 35.8], [-1.14, 7.82, 35.81], [-1.15, 7.82, 33.72], [-3.08, 8.74, 33.67], [-3.05, 8.69, 31.47], [-1.14, 7.82, 31.68], [-0.18, 0.62, 48.41], [-7.88, 8.72, 48.43], [-7.88, 8.72, 46.32], [-0.18, 0.62, 46.3], [-5.95, 7.82, 44.22], [-7.88, 8.72, 44.2], [-7.87, 8.72, 42.12], [-6.91, 1.52, 42.12], [-0.18, 0.62, 40.01], [-7.87, 8.72, 40.01], [-7.87, 8.72, 37.91], [-8.84, 6.92, 37.91], [-0.17, 0.62, 35.81], [-7.87, 8.72, 35.81], [-7.84, 8.68, 33.7], [-0.19, 0.62, 33.74], [-0.14, 0.56, 31.7], [-7.87, 8.71, 31.62], [-4.99, 5.12, 48.41], [-3.07, 4.22, 48.43], [-3.07, 4.22, 46.32], [-4.99, 5.12, 46.3], [-1.14, 3.32, 44.22], [-3.07, 4.22, 44.2], [-3.06, 4.22, 42.12], [-2.1, 6.02, 42.12], [-4.99, 5.12, 40.01], [-3.06, 4.22, 40.01], [-3.06, 4.22, 37.91], [-4.03, 2.42, 37.91], [-5.0, 5.13, 35.8], [-3.07, 4.22, 35.81], [-3.07, 4.23, 33.74], [-5.01, 5.12, 33.67], [-4.91, 5.1, 31.61], [-3.02, 4.24, 31.72], [-2.11, 6.02, 48.41], [-0.18, 5.12, 48.43], [-0.18, 5.12, 46.32], [-2.11, 6.02, 46.3], [-7.88, 4.22, 44.22], [-0.18, 5.12, 44.2], [-0.18, 5.12, 42.12], [-8.84, 6.92, 42.12], [-2.1, 6.02, 40.01], [-0.18, 5.12, 40.01], [-0.18, 5.12, 37.91], [-1.14, 3.32, 37.91], [-2.11, 6.03, 35.81], [-0.17, 5.12, 35.81], [-0.15, 5.14, 33.71], [-2.09, 6.02, 33.74], [-2.16, 6.07, 31.7], [-0.26, 5.15, 31.37], [-8.84, 6.92, 48.41], [-6.91, 6.02, 48.43], [-6.91, 6.02, 46.32], [-8.84, 6.92, 46.3], [-4.99, 5.12, 44.22], [-6.91, 6.02, 44.2], [-6.91, 6.02, 42.12], [-5.95, 7.82, 42.12], [-8.84, 6.92, 40.01], [-6.91, 6.02, 40.01], [-6.91, 6.02, 37.91], [-7.87, 4.22, 37.91], [-8.82, 6.92, 35.8], [-6.91, 6.02, 35.8], [-6.91, 6.02, 33.61], [-8.81, 6.9, 33.66], [-8.85, 6.95, 31.5], [-6.87, 5.96, 31.28], [-4.03, 2.42, 48.41], [-2.11, 1.52, 48.43], [-2.11, 1.52, 46.32], [-4.03, 2.42, 46.3], [-0.18, 0.62, 44.22], [-2.1, 1.52, 44.2], [-2.1, 1.52, 42.12], [-1.14, 3.32, 42.12], [-4.03, 2.42, 40.01], [-2.1, 1.52, 40.01], [-2.1, 1.52, 37.91], [-3.06, 8.72, 37.91], [-4.04, 2.42, 35.8], [-2.11, 1.53, 35.81], [-2.11, 1.51, 33.72], [-4.02, 2.42, 33.67], [-3.95, 2.47, 31.56], [-2.03, 1.54, 31.45], [-1.14, 3.32, 48.41], [-8.84, 2.42, 48.43], [-8.84, 2.42, 46.32], [-1.14, 3.32, 46.3], [-6.92, 1.52, 44.22], [-8.84, 2.42, 44.2], [-8.84, 2.42, 42.12], [-7.87, 4.22, 42.12], [-1.14, 3.32, 40.01], [-8.84, 2.42, 40.01], [-8.84, 2.42, 37.91], [-0.18, 0.62, 37.91], [-1.14, 3.33, 35.82], [-8.83, 2.43, 35.81], [-8.84, 2.44, 33.73], [-1.13, 3.33, 33.73], [-1.14, 3.37, 31.73], [-8.89, 2.39, 31.67], [-7.88, 4.22, 48.41], [-5.95, 3.32, 48.43], [-5.95, 3.32, 46.32], [-7.88, 4.22, 46.3], [-4.03, 2.42, 44.22], [-5.95, 3.32, 44.2], [-5.95, 3.32, 42.12], [-4.99, 5.12, 42.12], [-7.87, 4.22, 40.01], [-5.95, 3.32, 40.01], [-5.95, 3.32, 37.91], [-6.91, 1.52, 37.91], [-7.86, 4.23, 35.8], [-5.95, 3.33, 35.79], [-5.97, 3.33, 33.67], [-7.88, 4.24, 33.65], [-7.94, 4.15, 31.27], [-5.96, 3.26, 31.45], [-6.92, 1.52, 48.41], [-4.99, 0.62, 48.43], [-4.99, 0.62, 46.32], [-6.91, 1.52, 46.3], [-3.07, 8.72, 44.22], [-4.99, 0.62, 44.2], [-4.99, 0.62, 42.12], [-4.03, 2.42, 42.12], [-6.91, 1.52, 40.01], [-4.99, 0.62, 40.01], [-4.99, 0.62, 37.91], [-5.95, 7.82, 37.91], [-6.9, 1.52, 35.81], [-4.99, 0.62, 35.8], [-4.98, 0.61, 33.64], [-6.91, 1.53, 33.73], [-7.01, 1.5, 31.76], [-5.0, 0.7, 31.45]], "largest_force_eV_per_A": 0.03}, "notes_on_the_results": {"warnings": ["Ca₂Si's bare levels, and so the dipole, are those of its partly filled plane, and may be far from a real surface's. So may the line-up, where the crystals hardly bond."]}, "run_times": ["structure search with the learned potential PET-MAD and D3 (252 atoms): 290 s on 16 vCPUs (Intel Xeon).", "r²SCAN+rVV10 potentials and edges of a bulk crystal in our DFT code, 2 runs (2 to 12 atoms): 6 to 7 s each on 16 vCPUs (AMD EPYC, Intel Xeon).", "HSE06 band edges of a bulk crystal in our DFT code, 2 runs (2 to 12 atoms): 4 to 19 s each on 16 vCPUs (AMD EPYC, Intel Xeon).", "r²SCAN+rVV10 relaxation of a slab in our DFT code, 3 runs (72 to 252 atoms): 76 to 779 s each on 16 vCPUs (AMD EPYC).", "r²SCAN+rVV10 single point of a slab in our DFT code, 3 runs (72 to 252 atoms): 51 to 393 s each on 16 vCPUs (AMD EPYC)."]}